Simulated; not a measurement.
{"formula": "AgRhSnS4", "space_group": "Imma", "property": "effective masses", "method": {"name": "r²SCAN without spin–orbit coupling or phonons, as the bare bands' conductivity masses, averaged over each edge's carriers at 300 K", "program": "The DFT code and BoltzTraP2 26.3.1", "known_error": "We have no test on the edges of a gap that may lie between d levels, whose masses depend strongly on the functional."}, "notes": ["A carrier's mass is the harmonic mean over directions.", "The distance to the next band is the least at one k-point, among the states within 0.1 eV of the edge.", "Coordinates of k are in the reciprocal axes of the conventional cell.", "The remaining notes are on the crystal's structure and ground state.", "r²SCAN puts Cu's and Ag's filled d levels too high, so such a compound's gap is typically 0.6 to 1.1 eV too narrow, and can close."], "caution": "Some of these results are doubtful; see the notes after them.", "values": {"electron_mass_mₑ": 0.37, "electron_masses_by_direction_mₑ": {"along b": 0.27, "along c": 0.47, "along a": 0.47}, "electron_density_of_states_mass_mₑ": 0.39, "effective_density_of_conduction_states_at_300_K_per_cm3": 6.2e+18, "conduction_bottom_at": "zone-boundary point k = (0, 0, 1)", "distance_to_the_next_conduction_band_eV": 0.29, "hole_mass_mₑ": 0.95, "hole_masses_by_direction_mₑ": {"along a": 0.39, "along c": 2.9, "along b": 4.3}, "hole_density_of_states_mass_mₑ": 2.1, "effective_density_of_valence_states_at_300_K_per_cm3": 7.5e+19, "valence_top_at": "near k = (0, 0, 0.23)", "distance_to_the_next_valence_band_eV": 0.16}, "structure": {"cell": {"a": 7.308, "b": 7.472, "c": 10.41}, "sites": [["Ag", "4e", 0, 0.25, 0.6405], ["Rh", "4c", 0.25, 0.25, 0.25], ["Sn", "4a", 0, 0, 0], ["S", "8h", 0, 0.041, 0.2434], ["S", "8i", 0.242, 0.25, 0.0204]], "relaxed_in": "r²SCAN", "starting_structure": "a guess, made by putting other elements into another crystal's structure, and relaxing or resizing it with learned potentials"}, "ground_state": {"method": "r²SCAN", "program": "dft", "energy_above_hull_meV_per_atom": 0, "magnetic_order": "none"}, "notes_on_the_results": {"notes": ["The gap of these bands, 0.88 eV, is well under HSE06's with spin–orbit coupling, 1.66, but HSE06 can overstate the gaps of such compounds, so either may be the nearer."]}, "run_times": {"this_property": ["r²SCAN single point with band energies, 2 runs (14 atoms, 45 k-points): 7 s (bands at 1 k-point) and 17 s (bands at 38 k-points) on 4 vCPUs (AMD EPYC).", "r²SCAN single point with band energies, 5 runs (14 atoms, 45 k-points): from 16 s to 21 s (both of those: bands at 320 k-points) on 16 vCPUs (AMD EPYC), summing to 96 s.", "BoltzTraP2, band interpolation and Boltzmann transport (14 atoms, 7 bands, 751 irreducible k-points): 23 s on 4 vCPUs (AMD EPYC).", "Together these used 29 vCPU-minutes."]}}